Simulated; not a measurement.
{"series": "Mo in place of Al at the dislocations of Al", "what_changes": "the dislocation", "about": "These values are gathered from the members' own records, and the series may have further members that aren't given here. A pair of members is compared in the methods that have both. The methods disagree on it if two put it in opposite orders, each by more than any stated margin, and it's otherwise too close to tell if one is within that margin. Signs are counted likewise. A percentage is null where the mean size is within the margin. Agreement between methods doesn't show that they're right.", "quantities": [{"quantity": "the binding energy at the best place found, in eV (positive for attraction)", "methods_and_checks": ["Plane-wave PAW DFT, on periodic arrays of dislocations 1 to 4 nm apart. PBEsol relaxed the structures, or RPBE those of Fe, Co and Ni, and the other methods are single points. This kind of calculation narrowly missed its check against measurements. r²SCAN gave 9 of 13 bindings within a factor of 1.5 (median error 18%), while H in Al, N in Fe, O in Ta and Ag in Al were 36 to 70% too weak. Differences between like cases had 13 of 16 signs right, but a median error of 53%, where 50% was allowed. That covers only the hosts Al, Fe, Ni, Cu, Ag, Ta and W."], "members": [{"member": "1/2⟨110⟩ 60° dislocation", "note": "Its record lists doubts.", "PBEsol": -0.01, "r²SCAN": -0.01, "RPBE": 0.0}, {"member": "1/2⟨110⟩ edge dislocation", "note": "Its record lists doubts.", "PBEsol": -0.03, "r²SCAN": -0.07, "RPBE": -0.03}], "agreement": {"margin": 0.03, "all methods": {"on_each_member's_sign": {"agree": 0, "disagree": 0, "too_close_to_tell": 2}, "on_each_pair's_order": {"agree": 0, "disagree": 0, "too_close_to_tell": 1}}, "r²SCAN against PBEsol": {"on_each_member's_sign": {"agree": 0, "disagree": 0, "too_close_to_tell": 2}, "on_each_pair's_order": {"agree": 0, "disagree": 0, "too_close_to_tell": 1}, "mean_difference": -0.02, "mean_absolute_difference_as_percent_of_the_mean_size": null, "mean_absolute_difference_in_changes_between_members_as_percent_of_their_mean_size": null}, "RPBE against PBEsol": {"on_each_member's_sign": {"agree": 0, "disagree": 0, "too_close_to_tell": 2}, "on_each_pair's_order": {"agree": 0, "disagree": 0, "too_close_to_tell": 1}, "mean_difference": 0.005, "mean_absolute_difference_as_percent_of_the_mean_size": null, "mean_absolute_difference_in_changes_between_members_as_percent_of_their_mean_size": null}}}]}